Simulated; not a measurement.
{"property": "nucleation of a metal on a surface: a small cluster, flat against heaped", "metal": "Al", "atoms": 4, "substrate": "monolayer 1T-PtSe₂", "series": ["Al clusters on monolayer 1T-PtSe₂, by the number of atoms", "Clusters of 4 atoms on monolayer 1T-PtSe₂, by the metal", "Clusters of 4 Al atoms, by the substrate"], "slab": "It's one free-standing layer. Its cell has 48 atoms.", "method": "Plane-wave PAW DFT, with a dipole correction, a 2×2 k-mesh and 0.03 eV of Gaussian smearing, from which the energies are extrapolated to none. r²SCAN+rVV10 (cutoff 570 eV) chose the structures. PBEsol (420 eV) and rev-vdW-DF2 (420 eV) relaxed those again wherever they give a value, with no wider search. Each of these has its own lattice constant. HSE06+D3(BJ) (420 eV) gives single points on r²SCAN+rVV10's structures. In the DFT code each final energy had a search for lower electronic states with collinear spins, which doesn't try every magnetic order. There is no spin–orbit, zero-point or thermal term, and no vibrations were calculated. The free atom is in each method's lowest state, which needn't be the real atom's.", "search": "The learned potentials PET-MAD-S v1.6.0 and PET-OMat-S v1.0.0 (with D3) and a third one relaxed 450 random, grown and altered starts, and any that split or came within 4.3 Å of its periodic image was dropped. r²SCAN+rVV10 at 450 eV on a 1×1 k-mesh shifted off Γ began to relax 23 of their low structures, and went on with 3, of which 3 had the full settings. A potential also chose some of the relaxations' steps, but every structure here ends on DFT's own forces (at most 0.06 eV/Å, or 0.08 in the other relaxed methods).", "definitions": "A cluster is heaped if an atom sits on top of others, or stands over 1.2 Å above one and clearly further from the slab, so an upright one counts. Any other is called flat, and can be tilted, puckered or even three-dimensional. Either may be a saddle. One under which a bond of the slab has parted counts apart, as reacted. Reactions, alloying and defects weren't searched for. But for their difference, the energies are of the lower of flat and heaped, and a positive binding is a gain.", "known_errors": "This method missed our own marks against measurements. In r²SCAN+rVV10, dimers' binding on metals had a median error of 47% (0.09 eV; always guessing the measured median gives 34%), too strong in 6 of 14, with the right sign in 10 of 11 changes over 0.1 eV. Lone atoms' binding, nearly all on metals, had a median error of 26% (0.53 eV; always guessing the measured median gives 15%), too strong in 21 of 26, with the right sign in 48 of 62 changes over 0.1 eV. Whether the flat cluster of six is the lower gave the observed wetting in 50 of 59 pairs, and wrongly said 'wets' in 9 and 'does not wet' in 0, while guessing that metals alone are wetted gets 50. No nitride, silica or passivated face was among these. A search of twice the effort from another seed, on 25 random pairs of this sort, ended over 0.1 eV lower for 8 of 129 structures and as much higher for 1 (by at most 1.2 eV, or 11% of that one's binding against free atoms). It found 6 forms that the first hadn't, and missed 3. With a denser mesh (and a metal one layer thicker) or a wider sheet, the binding per atom of 12 clusters of four against free atoms moved by at most 0.09 eV (2%). Heaped less flat moved by at most 0.11 eV (10% of its mean size), but for one case whose new search missed the lowest heap, by 2.0 eV.", "doubts": ["Some of these results are doubtful; see the notes after them."], "note": "Its flat form's atoms differ in height by 1.4 Å, so that form isn't a level layer.", "energies_eV": {"heaped less flat, for the whole cluster (positive if flat is lower)": {"r²SCAN+rVV10": 0.03, "PBEsol": 0.02, "rev-vdW-DF2": -0.02, "HSE06+D3(BJ)": 0.13}, "binding per atom, against lone adatoms": {"r²SCAN+rVV10": 0.47, "PBEsol": 0.4, "rev-vdW-DF2": 0.3, "HSE06+D3(BJ)": 0.55}, "binding of the last atom, against a lone adatom": {"r²SCAN+rVV10": 0.88, "PBEsol": 0.88, "rev-vdW-DF2": 0.66}, "energy per atom over the bulk metal": {"r²SCAN+rVV10": 1.25, "PBEsol": 1.16, "rev-vdW-DF2": 1.01}, "binding per atom, against free atoms": {"r²SCAN+rVV10": 2.48, "PBEsol": 2.65, "rev-vdW-DF2": 2.34, "HSE06+D3(BJ)": 2.49}, "binding against two clusters, of 2 and 2 atoms": {"r²SCAN+rVV10": 1.5, "PBEsol": 1.27, "rev-vdW-DF2": 1.06, "HSE06+D3(BJ)": 1.42}}, "agreement_on_the_sign": {"heaped less flat, for the whole cluster (positive if flat is lower)": "too close to tell, as a value is within 0.05 eV of zero", "binding per atom, against lone adatoms": "all 4 methods agree"}, "reacted_over_the_lowest_intact_in_r²SCAN+rVV10_eV": -3.51, "structures_in_r²SCAN+rVV10": {"surface_cell_ang": [[14.74, 0.0], [7.37, 12.76]], "flat": {"shape": "three-dimensional", "raised_atoms": 0, "distances_between_neighbours_ang": [2.63, 2.63, 2.64], "each_atom's_nearest_in_the_slab_ang": ["Se 2.50, Se 2.50, Se 2.61, Pt 2.71", "Se 2.50, Se 2.50, Se 2.60, Pt 2.71", "Se 2.50, Se 2.50, Se 2.60, Pt 2.71", "Se 2.75"], "heights_over_the_clean_slab's_highest_atom_but_H_ang": [1.37, 1.37, 1.37, 2.78], "largest_move_of_a_slab_atom_but_H_ang": 0.16, "bader_charge_e": 4.0, "atoms'_Hirshfeld_moments_muB": [0.0, 0.0, 0.0, 0.0], "moment_of_the_cell_muB": 0.0, "highest_filled_and_lowest_empty_level_on_the_mesh_from_the_vacuum_eV": [-4.4, -4.14], "binding_within_the_cluster_lifted_off_and_frozen_eV": 5.56, "binding_of_that_frozen_cluster_to_the_slab_eV": 4.38, "distance_to_its_periodic_image_ang": 10.9, "atoms_from_its_middle_ang": ["Al -1.93 -1.12 -0.35", "Al 1.93 -1.11 -0.35", "Al 0.00 2.23 -0.35", "Al 0.00 0.00 1.05"], "nearest_slab_atoms_ang": ["Se -1.90 -3.28 -1.60", "Se -3.79 -0.01 -1.60", "Se -1.89 3.29 -1.60", "Se 1.91 -3.28 -1.60", "Se 1.89 3.29 -1.60", "Se 3.79 -0.01 -1.60", "Se 0.00 0.00 -1.70", "Pt 0.00 2.25 -3.06", "Pt 1.95 -1.12 -3.06", "Pt -1.95 -1.12 -3.06"]}, "heaped": {"shape": "three-dimensional", "raised_atoms": 1, "distances_between_neighbours_ang": [2.67, 2.67, 2.67], "each_atom's_nearest_in_the_slab_ang": ["Se 2.51, Se 2.51, Se 2.59, Pt 2.74", "Se 2.50, Se 2.50, Se 2.59, Pt 2.74", "Se 2.51, Se 2.51, Se 2.59, Pt 2.74", "Se 3.75"], "heights_over_the_clean_slab's_highest_atom_but_H_ang": [1.42, 1.4, 1.42, 3.14], "largest_move_of_a_slab_atom_but_H_ang": 0.27, "bader_charge_e": 3.77, "atoms'_Hirshfeld_moments_muB": [0.0, 0.0, 0.0, 0.0], "moment_of_the_cell_muB": 0.0, "highest_filled_and_lowest_empty_level_on_the_mesh_from_the_vacuum_eV": [-4.53, -4.37], "binding_within_the_cluster_lifted_off_and_frozen_eV": 5.8, "binding_of_that_frozen_cluster_to_the_slab_eV": 4.1, "distance_to_its_periodic_image_ang": 11.2, "atoms_from_its_middle_ang": ["Al -1.76 1.02 -0.43", "Al 1.76 1.02 -0.44", "Al 0.00 -2.04 -0.43", "Al 0.01 0.00 1.30"], "nearest_slab_atoms_ang": ["Se 2.00 -1.16 -1.66", "Se -0.01 2.31 -1.66", "Se -2.00 -1.16 -1.65", "Se 0.00 -4.27 -1.72", "Se 3.70 2.14 -1.74", "Se -3.70 2.14 -1.72", "Pt 1.85 1.07 -3.18", "Pt -1.86 1.07 -3.17", "Pt 0.00 -2.14 -3.17"]}, "reacted": {"shape": "three-dimensional", "distances_between_neighbours_ang": [2.67, 2.67, 2.82, 2.82, 3.21], "each_atom's_nearest_in_the_slab_ang": ["Pt 2.39, Se 2.40, Pt 2.51", "Se 2.36, Se 2.36, Pt 2.51, Se 2.53", "Se 2.44", "Pt 2.39, Se 2.40, Pt 2.51"], "heights_over_the_clean_slab's_highest_atom_but_H_ang": [0.38, 0.43, 1.76, 0.38], "slab_bonds_parted": {"Pt–Se": 4}, "largest_move_of_a_slab_atom_but_H_ang": 1.82, "bader_charge_e": 6.25, "atoms'_Hirshfeld_moments_muB": [0.0, 0.0, 0.0, 0.0], "moment_of_the_cell_muB": 0.0, "highest_filled_and_lowest_empty_level_on_the_mesh_from_the_vacuum_eV": [-4.69, -4.3], "distance_to_its_periodic_image_ang": 10.6, "atoms_from_its_middle_ang": ["Al 0.83 1.90 -0.36", "Al 1.47 -0.85 -0.31", "Al -1.06 0.62 1.02", "Al -1.23 -1.67 -0.36"], "nearest_slab_atoms_ang": ["Se 0.60 -2.80 0.70", "Se 2.72 0.87 0.70", "Pt 1.57 3.41 -2.06", "Pt -2.17 -3.07 -2.05", "Se -2.31 1.33 -0.94", "Pt -0.29 0.17 -1.79", "Se 1.64 -0.95 -2.83", "Pt 1.78 -3.22 -1.60", "Pt 3.67 0.07 -1.60", "Se 3.85 -2.22 -0.38", "Se -4.07 -1.94 -0.91", "Se -0.36 4.50 -0.91", "Se -2.06 -1.00 -3.46", "Se -0.16 2.28 -3.46"]}}, "states_in_HSE06+D3(BJ)": {"flat": {"moment_of_the_cell_muB": 0.0, "highest_filled_and_lowest_empty_level_on_the_mesh_from_the_vacuum_eV": [-4.43, -3.94]}, "heaped": {"moment_of_the_cell_muB": 0.0, "highest_filled_and_lowest_empty_level_on_the_mesh_from_the_vacuum_eV": [-4.5, -4.29]}, "clean slab": {"band_edges_from_the_vacuum_on_a_3x3_mesh_through_Gamma_eV": [-6.08, -4.12]}, "D3's_part_of_heaped_less_flat_which_can_jump_with_coordination_eV": 0.06}, "lone_adatom": {"binding_against_the_free_atom_eV": {"r²SCAN+rVV10": 2.02, "PBEsol": 2.25, "rev-vdW-DF2": 2.04, "HSE06+D3(BJ)": 1.95}, "in_r²SCAN+rVV10": {"each_atom's_nearest_in_the_slab_ang": ["Se 2.66, Se 2.67, Se 2.67, Pt 2.92"], "heights_over_the_clean_slab's_highest_atom_but_H_ang": [1.64], "largest_move_of_a_slab_atom_but_H_ang": 0.09, "bader_charge_e": 0.99, "atoms'_Hirshfeld_moments_muB": [0.0], "moment_of_the_cell_muB": 0.0, "work_function_eV": 4.43}}, "free_atom's_unpaired_electrons": {"r²SCAN+rVV10": 1.0, "PBEsol": 1.0, "rev-vdW-DF2": 1.0, "HSE06+D3(BJ)": 1.0}, "bulk_metal_cohesive_energy_eV": {"r²SCAN+rVV10": 3.74, "PBEsol": 3.81, "rev-vdW-DF2": 3.35}, "clean_slab_in_r²SCAN+rVV10": {"band_edges_from_the_vacuum_on_a_3x3_mesh_through_Gamma_eV": [-5.95, -4.36]}, "other_runs": "Those of the lone adatom, the clean slab and the other references are in this pair's record of two atoms, and each smaller cluster's in its own.", "notes_on_the_results": {"doubts": ["With 2, 3 and 4 Al a reacted structure lies lower in r²SCAN+rVV10, so the intact ones that the energies use are only metastable."]}, "run_times": ["relaxations with a learned potential, and not DFT, 5 runs (52 atoms): 1 to 19 s each on one shared H100.", "search for a cluster's structures on the learned potential PET-MAD-S v1.6.0 (52 atoms): 212 s on 8 vCPUs (AMD EPYC).", "search for a cluster's structures on the learned potential PET-OMat-S v1.0.0 (52 atoms): 243 s on 8 vCPUs (AMD EPYC).", "r²SCAN+rVV10 points of a first look at a cluster, in the DFT code, 8 runs (52 atoms): 105 to 237 s each on 8 vCPUs (AMD EPYC, AMD EPYC 9755).", "r²SCAN+rVV10 points of a first look at a cluster (first steps chosen on PET-MAD-S v1.6.0, corrected to them), in the DFT code, 7 runs (52 atoms): 134 to 292 s each on 8 vCPUs (AMD EPYC, AMD EPYC 9755, Intel Xeon).", "r²SCAN+rVV10 points of a first look at a cluster (first steps chosen on PET-OMat-S v1.0.0, corrected to them), in the DFT code, 8 runs (52 atoms): 118 to 409 s each on 8 vCPUs (AMD EPYC, AMD EPYC 9755, Intel Xeon).", "r²SCAN+rVV10 points that relax a cluster (first steps chosen on PET-OMat-S v1.0.0, corrected to them), in the DFT code, 3 runs (52 atoms): 37 to 95 s each on 8 vCPUs (AMD EPYC, AMD EPYC 9755, Intel Xeon).", "r²SCAN+rVV10 points that relax a cluster, with the search for lower states (first steps chosen on PET-OMat-S v1.0.0, corrected to them), in the DFT code, 3 runs (52 atoms): 927 to 2,113 s each on 16 vCPUs (AMD EPYC 9755, Intel Xeon).", "PBEsol points that relax a cluster, with the search for lower states (first steps chosen on PET-OMat-S v1.0.0, corrected to them), in the DFT code, 2 runs (52 atoms): 134 to 179 s each on 16 vCPUs (AMD EPYC).", "rev-vdW-DF2 points that relax a cluster, with the search for lower states (first steps chosen on PET-OMat-S v1.0.0, corrected to them), in the DFT code, 2 runs (52 atoms): 329 to 347 s each on 16 vCPUs (AMD EPYC, Intel Xeon).", "HSE06+D3(BJ) single point of a cluster on its slab, with the search for lower states, in the DFT code, 2 runs (52 atoms): 51 to 100 s each on one H100.", "r²SCAN+rVV10 single points of a cluster lifted off its slab, with the search for lower states, in the DFT code, 2 runs (4 atoms): 136 to 188 s each on 8 vCPUs (AMD EPYC)."]}